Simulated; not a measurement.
{"film": "amorphous In–Ga–Zn oxide (In:Ga:Zn = 10:1:1)", "defect": "one added Cl", "series": "Added Cl atoms in amorphous In–Ga–Zn oxide (In:Ga:Zn = 10:1:1), from site to site", "method": "Plane-wave PAW DFT in our DFT code, at the one k-point (¼, ¼, ¼) and at the film's own fixed lattice. r²SCAN found the structures, with the middle of a smooth cutoff at 330 eV in the searches and then at 540 eV. HSE06, DD-PBE0 and HISS are single points at those structures, at 510 eV. DD-PBE0 has 1/ε∞ = 0.25 of exact exchange, by the film's calculated ε∞, and HISS is a double range-separated hybrid. An even number of electrons was relaxed without spin, and then tested for a lower magnetic state in r²SCAN, but not in the hybrids. \"HSE06, relaxed\" is no single point, but has each structure converged again in HSE06. At each charge DFT relaxed starting structures about the site. Where a first round of those gave a form of the wanted sort, with an even number of electrons, a learned potential proposed more. The lowest form of that sort was taken, which needn't be the lowest in the cell. Where hops were searched, it then settled, step by step, into any lower minimum that it reaches with its charge kept, either over less than 0.2 eV or, if that minimum is no hop away, by a way no higher than its lowest hop. The film wasn't annealed about it. Only the ion Cl⁻ was searched, between the film's atoms or in the place of an O that it pushes out. The first starts lay within about 3.5 Å of the chosen O, and were followed wherever they relaxed to. A hop moves the defect by over 1.5 Å, or changes which anions are bonded to each other. It keeps its charge all the way, and in r²SCAN has a barrier back of at least 0.15 eV. Ways on which the charge leaves for a band weren't aimed at, and don't count. A move of under 2.5 Å counts only if the ion both loses a metal and gains one. Changing places with an O was hardly searched. A hop may only cross the void that it's in, and leaving that can take several times as much, so the lowest doesn't show how mobile it is. A hop's barrier is r²SCAN's highest saddle over the start, with no zero-point energy or correction for images. Where it has several, those within 0.1 eV of that one were tested too, and some lower ones, as where its prefactor is large. Its rate adds the waiting time over any of them that lengthens the wait by a quarter or more in some method. An untested one may still be the slowest. A rate is along that one way, and counts no time in any minimum but the start. A hop's end may fall further. A single hop may be undone, so these aren't the activation energies of diffusion. Climbing-image nudged elastic bands (NEBs) ran towards the likeliest neighbouring minima. A saddle was sought at each hump, and any that converged was relaxed down both sides, until saddles, or NEBs with no hump, joined the two ends, or a few rounds had run. The lowest hops found are given, with each sort of end in turn. Rates are from harmonic transition-state theory with quantum modes and no thermal expansion, times Skodje and Truhlar's tunnelling factor for a parabolic barrier. A prefactor is one saddle's rate divided by exp(−barrier/kT), so it includes the zero-point energy, which the barrier leaves out. Every method's rate has r²SCAN's prefactor, in which any other mode within 15 cm⁻¹ of zero counts as 15. The modes are the whole cell's, at the lower cutoff. Structures and charges are r²SCAN's. A way that was still unjoined after a few rounds of NEBs was dropped, unless those put it under every joined hop, in which case more were run. In, Ga and Zn count as bonded to O, F or N within 2.65, 2.35 and 2.5 Å, and to Cl within 0.35 more. Two anions are bonded within 2.1 Å, or 2.3 with Cl. A metal's count of O leaves out an added O₂. Its bond to O is broken or made if it passes that length by 0.15 Å on both sides.", "film's_making": "The film is modelled by 7 cubic, periodic and stoichiometric cells of 177 atoms, with no surface and no hydrogen of their own. A learned potential cooled each from a melt, at 30 K/ps from 1,900 to 700 K, at no pressure. Most compositions were cooled more slowly, but those like this one then tend to crystallise. 1 more of this film's cells was dropped for beginning to crystallise. r²SCAN relaxed the cells to zero pressure, though a cube keeps a shear stress of about 1 GPa, and aged them: it put a vacancy (neutral, and +2) or a proton at each O, or a hydride beside each metal atom, relaxed, undid that and relaxed again, and kept any form that was over 0.04 eV lower with no O–O or metal–metal bond. A wider search can still find lower ones. A sputtered or ALD film isn't made so, and its structure may differ.", "known_errors": "At 14 sites of seven such defects in two compositions, r²SCAN's search was repeated with about twice the starts and paths. Two, of F and Cl in an O's place, found lower starts and hadn't ended. Of the others' 14 lowest barriers, eight stayed within 0.05 eV, and six fell, by 3 to 23%, so a lower hop is often missed. Converged again in cells four times as large, in r²SCAN at the lower cutoff, 13 barriers moved by 0.06 eV (root mean square; 4% of their mean), and one of them by about 20%. Another, which moves 26 atoms, didn't converge there. At the same structures, 94 r²SCAN barriers, none of them O₂'s, differed in VASP by 0.05 eV (root mean square; 4% of their mean), and the oxide ion's by 9%. Against the RPA at the same structures, 131 barriers of F, Cl, N₂ and the oxide ion differed by 8% in r²SCAN, 4% in HSE06, 5% in DD-PBE0 and 14% in HISS (root mean squares, over their mean of 1.3 eV). These defects' prefactors weren't tested, and nor was the harmonic approximation.", "lab_check": "We know of no measured barrier or rate that is surely this defect's, so these values are unchecked.", "cell": {"atoms": "In60 Ga6 Zn6 O105", "side_Å": 13.31, "film's_density_g/cm³": 6.57}, "site": "cell 2, site 77, an O that was chosen at random, apart from its cell's others", "charges": [{"charge": "−1", "start": {"it_is": "a chloride ion", "its_anions": [{"atom": "Cl", "its_metals_(and_how_many_O_each_has)": "In at 2.59 Å (5 O), In at 2.83 Å (5 O), In at 2.84 Å (5 O), In at 2.92 Å (5 O)", "Bader_charge_e": -0.67}]}, "search": "21 relaxations at neighbouring places, 45 NEBs and 18 saddles, some of which may be the same", "hops": [{"hop": "Cl moves to another place", "its_move_Å": 3.07, "its_metals": {"kept": "In", "lost": "In3", "gained": "InZn"}, "saddles_on_the_way": 3, "film's_change": {"furthest_move": "Cl by 3.07 Å", "move_over_0.5_Å": "1 Cl, 7 O, 1 In and 1 Zn", "bonds_broken": "9 In–O, 1 Ga–O and 3 Zn–O", "bonds_made": "6 In–O"}, "saddle": {"its_unstable_mode_moves_most": "Cl", "its_anions": [{"atom": "Cl", "its_metals_(and_how_many_O_each_has)": "In at 2.57 Å (5 O), In at 2.62 Å (6 O), In at 2.75 Å (5 O), In at 2.81 Å (6 O)", "Bader_charge_e": -0.68}], "atoms_within_3.5_Å_of_the_moving_Cl_xyz": "Cl 0.00 0.00 0.00; In 0.08 -2.26 1.23; O 0.80 -2.35 -0.80; In -0.24 2.12 1.52; O -2.16 1.38 0.86; In 2.14 -0.99 -1.42; In -0.04 1.82 -2.14; O 0.28 0.39 2.77; O 1.90 1.06 -1.90; O -1.91 0.63 -2.26; O 0.68 2.95 -0.29; In -3.04 0.04 -0.42; Zn 2.21 -0.15 2.60; O 2.81 1.43 1.32", "imaginary_wavenumber_cm⁻¹": 34}, "end": {"it_is": "a chloride ion", "its_anions": [{"atom": "Cl", "its_metals_(and_how_many_O_each_has)": "Zn at 2.32 Å (3 O), In at 2.57 Å (5 O), In at 2.59 Å (5 O)", "Bader_charge_e": -0.63}]}, "end_over_the_start_eV": {"r²SCAN": 0.71, "HSE06": 0.64, "DD-PBE0": 0.64, "HISS": 0.59, "HSE06, relaxed": 0.63}, "barrier_eV": {"r²SCAN": 2.22, "HSE06": 2.28, "DD-PBE0": 2.29, "HISS": 2.52, "HSE06, relaxed": 2.28}, "barrier's_range_across_methods": {"eV": 0.3, "percent_of_their_mean": 13}, "zero-point_change_eV": -0.06, "rates": {"100 °C": {"prefactor_THz": 500.0, "log10_of_the_rate_per_second": {"r²SCAN": -15.3, "HSE06": -16.1, "DD-PBE0": -16.2, "HISS": -19.3, "HSE06, relaxed": -16.0}, "range_in_decades": 4.0}, "250 °C": {"prefactor_THz": 420.0, "log10_of_the_rate_per_second": {"r²SCAN": -6.8, "HSE06": -7.3, "DD-PBE0": -7.4, "HISS": -9.6, "HSE06, relaxed": -7.3}, "range_in_decades": 2.8}, "400 °C": {"prefactor_THz": 390.0, "log10_of_the_rate_per_second": {"r²SCAN": -2.1, "HSE06": -2.5, "DD-PBE0": -2.5, "HISS": -4.3, "HSE06, relaxed": -2.4}, "range_in_decades": 2.2}}}, {"hop": "Cl moves to another place", "its_move_Å": 2.15, "its_metals": {"kept": "In2", "lost": "In2", "gained": "InZn"}, "saddles_on_the_way": 1, "film's_change": {"furthest_move": "O by 3.16 Å", "move_over_0.5_Å": "7 O, 1 Cl, 2 In and 1 Zn", "bonds_broken": "6 In–O and 3 Zn–O", "bonds_made": "5 In–O"}, "saddle": {"its_unstable_mode_moves_most": "O", "its_anions": [{"atom": "Cl", "its_metals_(and_how_many_O_each_has)": "In at 2.32 Å (5 O), Zn at 2.67 Å (4 O), In at 2.90 Å (5 O)", "Bader_charge_e": -0.66}], "moving_O's_metals": "Zn at 1.87 Å (4 O), Zn at 1.91 Å (4 O), In at 2.09 Å (6 O)", "atoms_within_3.5_Å_of_the_moving_O_xyz": "O 0.00 0.00 0.00; Zn -0.10 1.69 -0.80; Zn -1.32 -0.85 -1.08; In 0.58 -1.47 1.38; Cl 2.23 0.89 0.23; O -1.32 -2.02 0.50; O -2.17 0.95 -1.01; O 0.06 -1.67 -2.41; O 2.02 -2.24 -0.01; O -0.45 -0.42 2.99; In 2.05 -1.51 -1.94; O -0.58 3.33 0.12; In -2.52 -0.93 2.11", "imaginary_wavenumber_cm⁻¹": 124}, "end": {"it_is": "a chloride ion", "its_anions": [{"atom": "Cl", "its_metals_(and_how_many_O_each_has)": "Zn at 2.39 Å (4 O), In at 2.71 Å (5 O), In at 2.77 Å (5 O), In at 2.83 Å (4 O)", "Bader_charge_e": -0.68}]}, "end_over_the_start_eV": {"r²SCAN": -0.03, "HSE06": -0.13, "DD-PBE0": -0.13, "HISS": -0.24, "HSE06, relaxed": -0.12}, "barrier_eV": {"r²SCAN": 2.57, "HSE06": 2.51, "DD-PBE0": 2.51, "HISS": 2.54, "HSE06, relaxed": 2.51}, "barrier's_range_across_methods": {"eV": 0.06, "percent_of_their_mean": 2}, "zero-point_change_eV": -0.02, "rates": {"100 °C": {"prefactor_THz": 85.0, "log10_of_the_rate_per_second": {"HSE06": -19.9, "DD-PBE0": -20.0, "HISS": -20.4, "HSE06, relaxed": -20.0}, "range_in_decades": 0.5}, "250 °C": {"prefactor_THz": 89.0, "log10_of_the_rate_per_second": {"HSE06": -10.2, "DD-PBE0": -10.3, "HISS": -10.5, "HSE06, relaxed": -10.3}, "range_in_decades": 0.3}, "400 °C": {"prefactor_THz": 91.0, "log10_of_the_rate_per_second": {"HSE06": -4.8, "DD-PBE0": -4.9, "HISS": -5.1, "HSE06, relaxed": -4.9}, "range_in_decades": 0.3}}, "notes": ["At the saddle, in r²SCAN, the highest filled level lies over the conduction edge or within 0.3 eV of it, so in a larger cell the band may take its electrons."]}], "barriers_of_the_other_hops_that_were_found,_in_r²SCAN_at_the_lower_cutoff_eV": [2.68, 2.81]}], "note_on_the_runs": "A run of rough relaxations has up to four, with the time of all and the steps of the longest.", "run_times": ["rough r²SCAN relaxations of a search, in our DFT code, 6 runs (178 atoms): 203 to 1,996 s each on 4 vCPUs (AMD EPYC, Intel Xeon).", "rough r²SCAN bands, with their saddles and descents, in our DFT code, 45 runs (178 atoms): 178 to 8,827 s each on 4 vCPUs (AMD EPYC, Intel Xeon).", "r²SCAN saddle search and single point, in our DFT code, 2 runs (178 atoms): 301 to 337 s each on 8 vCPUs (AMD EPYC).", "single points in HSE06, DD-PBE0, HISS, with the search for lower states, in our DFT code, 4 runs (178 atoms): 41 to 59 s each on one H100.", "HSE06 saddle search and single point, in our DFT code, 2 runs (178 atoms): 38 to 41 s each on one H100.", "r²SCAN relaxation and single point, in our DFT code, 2 runs (178 atoms): 254 to 258 s each on 8 vCPUs (AMD EPYC).", "HSE06 relaxation and single point, in our DFT code, 2 runs (178 atoms): 28 to 29 s each on one H100.", "the whole cell's rough r²SCAN force constants, by finite differences, in our DFT code, 3 runs (178 atoms): 242 to 261 s each on one H100."]}